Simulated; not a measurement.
{"formula": "La3Tc2O10", "space_group": "C2/m", "property": "a calculation that gave no result", "of": {"calculation": "a fit to the energies of spin orders", "settings": {"transition": "Néel"}}, "method": {"name": "a fit to the energies of spin orders, for the crystal as relaxed in r²SCAN", "program": "The DFT code for the ground state"}, "notes": ["The remaining notes are on the crystal's structure and ground state.", "r²SCAN can choose the wrong magnetic order, or give one to a crystal that really has none."], "caution": "The crystal's structure or ground state is in some doubt; see the notes after the results.", "structure": {"cell": {"a": 7.859, "b": 7.801, "c": 7.14, "beta": 114.8}, "sites": [["La", "2a", 0, 0, 0], ["La", "4h", 0, 0.2586, 0.5], ["Tc", "4i", 0.3638, 0, 0.8274], ["O", "4i", 0.0953, 0, 0.7198], ["O", "4i", 0.3249, 0, 0.5261], ["O", "4i", 0.3532, 0, 0.0928], ["O", "8j", 0.1287, 0.2665, 0.2112]], "relaxed_in": "r²SCAN", "starting_structure": "a guess, made by putting other elements into another crystal's structure, and relaxing or resizing it with learned potentials"}, "ground_state": {"method": "r²SCAN", "program": "dft", "energy_above_hull_meV_per_atom": 3, "magnetic_order": "antiferromagnetic"}, "notes_on_the_results": {"notes": ["The calculation in r²SCAN gave no ordering temperature. The couplings were to be fitted to the energies of collinear orders. 16 runs were made, in cells of up to 30 atoms, of which 4 are left out, for moments that changed their sizes or directions. The k-meshes have 48 to 96 points. That leaves too few to fix the couplings, so there are no values. Spins that turn over or change size with their order don't follow a Heisenberg model.", "The remaining notes are on the crystal's structure and ground state.", "In r²SCAN, a gap as narrow as this crystal's is often half the real one, or less."]}, "run_times": {"this_calculation": ["r²SCAN single point, 20 runs (spin-polarised): from 7 s (15 atoms, 96 k-points) to 64 s (30 atoms, 60 k-points) on 16 vCPUs, summing to 8.0 min."]}}